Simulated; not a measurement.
{"series": "Pairs of an interstitial Cl with a defect on a site of Si in silicon, at the charge 0", "what_changes": "the partner", "about": "These values are gathered from the members' own records, and the series may have further members that aren't given here. A pair of members is compared in the methods that have both. The methods disagree on it if two put it in opposite orders, each by more than any stated margin, and it's otherwise too close to tell if one is within that margin. Signs are counted likewise. A percentage is null where the mean size is within the margin. Agreement between methods doesn't show that they're right.", "quantities": [{"quantity": "the relaxation volume, in Å³", "methods_and_checks": ["Plane-wave PAW DFT, from supercells' stresses, with each method on its own lattice. Against measurements, and as a share of their mean size, HSE06 missed the volumes of 12 dopants in Si, Ge, GaAs and diamond by 20% on average, the pressure shifts of 16 levels in Si, Ge, GaAs and InP by 19%, and the traceless dipoles of 6 defects in Si and diamond by 26%, with every clear sign right. Most of those levels' shifts are largely the band's own. No other host was checked, and so no oxide or nitride."], "members": [{"member": "As on a site of Si", "HSE06": 21.0, "DD-r²SCAN": 21.5, "r²SCAN": 21.7}, {"member": "Bi on a site of Si", "HSE06": 32.5, "DD-r²SCAN": 33.2, "r²SCAN": 33.2}, {"member": "S on a site of Si", "HSE06": 20.4, "DD-r²SCAN": 21.2, "r²SCAN": 21.2}, {"member": "Sb on a site of Si", "HSE06": 29.0, "DD-r²SCAN": 29.5, "r²SCAN": 29.6}, {"member": "Se on a site of Si", "HSE06": 21.0, "DD-r²SCAN": 22.0, "r²SCAN": 22.2}, {"member": "a vacancy of Si", "HSE06": 12.2, "DD-r²SCAN": 12.5, "r²SCAN": 11.9}], "agreement": {"margin": 0.7, "all methods": {"on_each_member's_sign": {"agree": 6, "disagree": 0}, "on_each_pair's_order": {"agree": 12, "disagree": 0, "too_close_to_tell": 3}}, "DD-r²SCAN against HSE06": {"on_each_member's_sign": {"agree": 6, "disagree": 0}, "on_each_pair's_order": {"agree": 12, "disagree": 0, "too_close_to_tell": 3}, "mean_difference": 0.633, "mean_absolute_difference_as_percent_of_the_mean_size": 2.8, "mean_absolute_difference_in_changes_between_members_as_percent_of_their_mean_size": 3.6}, "r²SCAN against HSE06": {"on_each_member's_sign": {"agree": 6, "disagree": 0}, "on_each_pair's_order": {"agree": 12, "disagree": 0, "too_close_to_tell": 3}, "mean_difference": 0.617, "mean_absolute_difference_as_percent_of_the_mean_size": 3.2, "mean_absolute_difference_in_changes_between_members_as_percent_of_their_mean_size": 6.4}}}]}